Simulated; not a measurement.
{"formula": "Sc3Bi2", "space_group": "P4/m", "property": "orbital make-up of the electronic states", "method": {"name": "r²SCAN+rVV10, with Löwdin's projections of the states", "program": "our DFT code", "known_error": "In our tests on 61 crystals, our DFT code and VASP agreed within 0.05 eV on a centre and 1 point on a share nine times in ten, but another choice of orbitals often changes a share by 10 to 60% of itself, and typically moves a centre by 0.1 eV, or by 0.3 for an early metal's d and 0.7 for a metal's p."}, "notes": ["Our DFT code projects the states on free atoms' orbitals, made orthogonal by Löwdin's method, and our own script averages over energy, so counts and shares are approximate.", "A shell's centre is the mean energy of the middle 80% of its filled states, over all its element's atoms, and its marks are the means around their 10% and 90% points. Its count includes its share of the bonds, so a formally empty shell has one too.", "Energies are from the Fermi level, and states are counted down to −17 eV. A shell may have gaps between its marks, so its centre is a mean and needn't be a level. Weight in a distant band can pull a mark far out, and the centre too.", "Densities of states are of both spins, and are converged to about 5%, except beside narrow peaks and in dips. Those at the Fermi level are averaged over about 0.1 eV, so beside a steep edge they take in its tail.", "The rest of the states lies in shells that aren't named, such as most elements' outer s, or in no orbital, as between the atoms. Most metals' empty p shells aren't projected on, so their neighbours' counts and shares take in part of that weight.", "The d shell of Sc is wide enough to take in part of the neighbours' states, so its weight in the filled states and at the Fermi level can be too high.", "These states are calculated without spin–orbit coupling, which would split Bi 6p.", "The remaining notes are on the crystal's structure and ground state.", "r²SCAN+rVV10 can give a metal moments that are too large, or that the real one lacks, and can choose the wrong order."], "caution": "The crystal's structure or ground state is in some doubt; see the notes after the results.", "values": {"filled_shells": {"Sc 3d": {"electrons_per_atom": 1.9, "centre_eV": -1.75, "lower_mark_eV": -5.3, "upper_mark_eV": -0.2}, "Bi 6s": {"electrons_per_atom": 1.7, "centre_eV": -11.49, "lower_mark_eV": -12.0, "upper_mark_eV": -10.2}, "Bi 6p": {"electrons_per_atom": 4.0, "centre_eV": -3.05, "lower_mark_eV": -4.6, "upper_mark_eV": -1.8}}, "states_at_the_fermi_level_per_eV_per_atom": 0.72, "mean_states_per_eV_per_atom_in_ranges_from_the_fermi_level": {"−1.5 to 0 eV": 0.43, "−0.3 to 0 eV": 0.63, "0 to 0.3 eV": 0.88, "0 to 1.5 eV": 1.06}, "shares_at_the_fermi_level_percent": {"Sc 3d": 88, "Bi 6p": 4, "the rest": 7}, "states_at_the_fermi_level_per_eV_per_atom_of_its_element": {"Sc 3d": 1.06, "Bi 6s": 0.005, "Bi 6p": 0.077}}, "structure": {"cell": {"a": 11.109, "c": 4.175}, "sites": [["Sc", "1a", 0, 0, 0], ["Sc", "1d", 0.5, 0.5, 0.5], ["Sc", "2e", 0, 0.5, 0], ["Sc", "4j", 0.32, 0.3677, 0], ["Sc", "4k", 0.1035, 0.7898, 0.5], ["Bi", "4j", 0.0847, 0.2511, 0], ["Bi", "4k", 0.2137, 0.5456, 0.5]], "relaxed_in": "r²SCAN+rVV10", "starting_structure": "a guess, made by putting other elements into another crystal's structure, and relaxing or resizing it with learned potentials"}, "ground_state": {"method": "r²SCAN+rVV10", "program": "our DFT code", "energy_above_hull_meV_per_atom": 43, "magnetic_order": "ferromagnetic", "kind_of_order_is_decided_in_this_method": false}, "notes_on_the_results": {"notes": ["Within 1.5 eV of the Fermi level the density of states, per eV and atom and averaged over about 0.1 eV, is highest (1.61) at the upper end of that range. Within 1.5 eV of the Fermi level it is lowest (0.19) at −1.20 eV.", "The remaining notes are on the crystal's structure and ground state.", "The magnetic order is undecided, since the lowest states are too close to rank with confidence."]}, "run_times": {"this_property": ["Our DFT code, r²SCAN+rVV10 single point with density of states (20 atoms, 144 k-points, 576-point k-mesh for the density of states, spin-polarised): 4.2 min on 16 vCPUs (Intel Xeon)."]}}